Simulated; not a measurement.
{"what": "One Ar atom of 50 eV hits a rearranged form of amorphous SiO₂ with F, along the normal, as an ion from a plasma would", "aimed_at": "point 1 of an evenly scattered sequence", "series": "Other records change one of the energy, the projectile, the angle, the aim and the surface.", "method": "Born–Oppenheimer dynamics on r²SCAN forces from plane-wave PAW DFT in VASP, at a cutoff of 400 eV, with the PAW files O_GW_new, Si_GW, H_GW, F_GW_new and Ar_GW, the Γ point, Gaussian smearing of 0.08 eV and no dipole correction. Our script moved the atoms by velocity Verlet, with a varying time step. The slab was relaxed in r²SCAN, to forces of 0.12 eV/Å, and starts at rest, with no thermal or zero-point motion. The Ar arrives as a neutral atom with 50 eV far from the surface, and stands for an ion that has been neutralised on its way in. The atoms at the slab's back are on weak springs, with friction and a mass of at least 16 daltons, so that they take up the shock as a deep solid would. Atoms over 6.8 Å to the side of the first contact have a weaker friction, which takes up what would have spread sideways, unless the projectile has touched them or they're off their sites. Spin-polarised states are tried as atoms come loose. They're also tried every 70 steps while a bond is broken. From 231 fs on, up to 32 more trials come every four steps while a recoil of B, C, N, O, S, Se, Mo or W that has been torn from its bonds has no moment, or has come back with a high spin (when a lower one is tried), and up to 20 of them every ten steps while a bond is broken and there's no spin. A torn recoil counts as loose. If a trial's state is lower, and the atom or group that gains the moment is loose, that gets the difference back as motion, having been pulled back by too high a state. Otherwise the difference is lost. Whatever comes clear of the slab is taken out of the cell, and its energy is corrected for the rest of its way by calculating it and the slab apart. The run ends 60 fs after the last atom had 1 eV or was on its way out, or at a limit of time or steps. It goes on for up to 510 fs after the hardest collision while a halogen, or a projectile heavier than He, is driven in and most of the energy is potential, since it may then rebound. If a bond has changed, an atom other than H is over 2 Å from its place, or the slab has gained or lost an atom, it's then relaxed with its back held, which is a sudden quench. Any fall to another spin state that VASP made by itself, between trials, counts in the total's error.", "surface": "The slab was cut from a glass that the learned potential PET-MAD-S 1.6 quenched from the melt, and that r²SCAN+rVV10 relaxed to zero stress. Its lower part is held, and the cut bonds there are capped with H or OH. That potential chose which silanols to condense, and annealed the top, and r²SCAN+rVV10 then chose among several forms. F took the place of every silanol's OH, and one Si bears two. This is one patch of 1.5 nm² of one glass, whose sites differ from each other and from other patches'. It has strained small rings, and hollows about 5 Å deep. Its highest filled level lies at its back. All that, and any count in its name, describes the surface as it was first made. A further search with nothing added, on learned potentials and then in DFT, found a rearranged form, which is the start here. Its energy against the first, in eV a cell, is -1.61 in r²SCAN+rVV10, -1.81 in RPBE and -1.60 in rev-vdW-DF2. Back bonds broken: 3 Si–O. New ones: 3 Si–O. A real surface needn't have this form. For this impact it was repeated sideways, to 2 times the area. The cell is Si₅₈O₁₀₈F₁₂H₁₂, over 290 Å², and 10.7 Å thick. Here only 38 atoms count as its back, and the rest are free.", "known_errors": "This is one trajectory, and no yield or mean. The first collision changes smoothly with the aim and the energy, but what leaves and what damage stays can change wholly with a shift of a few tenths of an Å, as a real surface's vibrations would bring. The surface is undamaged, where one under a plasma is soon disordered. The electrons stay in their ground state, so an ion's neutralisation energy and any heating of the electrons are left out. Along the part of its path that lies no more than 1 Å outside the slab, Lindhard and Scharff's formula puts the projectile's loss to them at 1.9 eV (4% of its energy), which is only a rough guide for so slow an atom, and ignores the slab's gap, which should lessen it. The usual cells' sizes and frictions were tested with the learned potential NEP89 and a ZBL repulsion, on 780 impacts of Ar at 25 to 75 eV on 13 surfaces, against cells of about 800 to 1,500 atoms, which for the amorphous ones were wider but no deeper. The projectile's fate was the same in 97%, and the energy that it kept differed by a mean 0.4% of the impact's. Where either cell lost an atom off its top, both lost as many in about 70%. The counts of broken bonds differed by 28% of their mean. This sort of impact hasn't been checked against measurements.", "depths": "Depths count down from the host's top, which is the highest atom of its own elements in the slab at rest, outside any loose molecule, and are negative above that. Bonds are judged by distance.", "first_atoms_near_the_line_of_flight_in_r²SCAN": [{"atom": "F", "depth_Å": 1.39, "off_the_line_by_Å": 0.56, "bonded_to": "1 Si", "its_shortest_bond_Å": 1.57, "Bader_charge_e": -0.83}, {"atom": "Si", "depth_Å": 2.26, "off_the_line_by_Å": 0.92, "bonded_to": "3 O and 1 F", "its_shortest_bond_Å": 1.57, "Bader_charge_e": 3.24}, {"atom": "O", "depth_Å": 3.13, "off_the_line_by_Å": 1.32, "bonded_to": "2 Si", "its_shortest_bond_Å": 1.61, "Bader_charge_e": -1.6}, {"atom": "O", "depth_Å": 3.16, "off_the_line_by_Å": 1.89, "bonded_to": "2 Si", "its_shortest_bond_Å": 1.62, "Bader_charge_e": -1.62}], "outcome_in_r²SCAN": "The Ar hasn't left by the end, when it's 0.3 Å beneath the host's top, with 0.4 eV of kinetic energy. Nothing leaves within 290 fs. The impact reaches the slab's back, so the slab wasn't relaxed.", "the_trajectory_in_r²SCAN": {"fs": 290, "steps": 149, "the_projectile's_greatest_depth_Å": 1.67, "its_closest_approaches_Å": {"F": 1.41, "O": 1.99, "Si": 1.64}, "falls_to_a_lower_electronic_state": ["0.02 eV at 72 fs"], "greatest_kinetic_energy_of_one_of_the_slab's_atoms_eV": {"O": {"in_the_trajectory": 21.22, "from_a_head-on_collision_of_two_free_atoms": 40.84}, "Si": {"in_the_trajectory": 4.69, "from_a_head-on_collision_of_two_free_atoms": 48.48}, "F": {"in_the_trajectory": 28.26, "from_a_head-on_collision_of_two_free_atoms": 43.68}}, "where_the_energy_is_at_the_end_eV": {"the_motion_of_all_that_left": 0.0, "the_motion_of_all_that_stayed": 9.37, "potential_energy": 18.19, "taken_up_by_friction": 22.43, "lost_in_changes_of_electronic_state": 0.02, "lost_by_the_total's_error": -0.02}, "some_steps": {"columns": ["fs", "the projectile's depth, Å", "its kinetic energy, eV", "its nearest atom, Å", "the slab's kinetic energy, eV", "the potential energy, eV"], "rows": [[0.8, -1.81, 50.02, "F 3.25", 0.0, -0.02], [5.0, -1.16, 49.87, "F 2.61", 0.0, 0.14], [9.2, -0.52, 47.91, "F 1.99", 0.04, 2.02], [13.7, 0.13, 35.5, "F 1.49", 2.33, 12.19], [15.7, 0.38, 26.55, "F 1.41", 7.67, 15.85], [19.9, 0.77, 15.06, "F 1.67", 24.63, 10.21], [29.5, 1.32, 6.3, "Si 1.76", 26.01, 17.6], [41.8, 1.6, 4.78, "O 2.09", 29.73, 15.39], [70.1, 1.65, 2.88, "O 2.15", 15.92, 28.39], [119.4, 1.27, 1.41, "F 2.78", 14.44, 25.18], [189.5, 0.8, 1.34, "F 2.76", 11.36, 21.54], [251.9, 0.45, 0.35, "F 2.55", 11.4, 18.12]]}}, "the_hardest_collision": {"about": "The step with the greatest force on the projectile, before anything had left. Its potential energy counts from the slab at rest and the projectile far away, and is a single point in each method on r²SCAN's structures.", "fs": 15.7, "depth_Å": 0.38, "nearest_atom": "F", "distance_Å": 1.41, "r²SCAN_force_eV_per_Å": 42.6, "the_projectile's_kinetic_energy_eV": 26.55, "potential_energy_eV": {"r²SCAN": 15.85, "r²SCAN+rVV10": 15.71, "PBEsol": 15.05, "RPBE": 16.11}, "the_methods'_spread": "1.06 eV, which is 2% of the impact's energy"}, "starting_structure": {"about": "36 atoms at and beneath the first contact, relaxed in r²SCAN. All places are in Cartesian Å, with x and y from the aim, and z from the host's top. The line of flight crosses x = y = 0 at z = 2.78.", "cell": [[11.864, 12.041, 0.0], [-12.232, 12.041, 0.0], [0.0, 0.0, 24.7]], "r²SCAN_gap_on_these_k-points_eV": 6.52, "atoms": ["F 4.53 1.48 0.84", "F 0.33 4.23 0.21", "O 2.47 2.71 0.00", "F -3.18 -2.47 0.00", "F 0.85 -3.90 -0.19", "Si 3.93 2.18 -0.43", "Si 1.18 3.33 -0.76", "O -1.56 -4.11 -1.17", "O 0.21 2.14 -1.27", "Si -2.95 -3.28 -1.33", "F 0.36 -0.43 -1.39", "Si 0.03 -4.22 -1.49", "O 3.81 1.10 -1.64", "O 1.75 4.20 -1.99", "Si 0.29 0.87 -2.26", "O -2.91 -2.21 -2.56", "O 0.44 -3.18 -2.65", "O -1.08 0.76 -3.13", "Si 3.25 0.81 -3.13", "O 1.63 0.96 -3.16", "O -3.22 2.38 -3.39", "O 3.68 -0.69 -3.55", "O 3.67 -3.30 -3.79", "O -2.25 -4.27 -3.90", "Si -2.48 -2.68 -4.05", "Si -1.85 1.82 -4.07", "O 3.90 1.86 -4.19", "Si 0.32 -2.80 -4.21", "O -0.73 2.95 -4.32", "O -1.07 -1.99 -4.44", "Si 3.19 -1.93 -4.48", "O 1.57 -1.85 -4.59", "Si -0.68 4.52 -4.67", "O 0.31 -4.16 -5.13", "O -2.38 1.22 -5.46", "O -0.77 0.17 -7.22"]}, "run_times": ["r²SCAN relaxation in VASP, 2 runs (190 atoms): 3,731 to 4,796 s each on 32 vCPUs (AMD EPYC, Intel Xeon).", "single points of a free atom or molecule in VASP, in several spin states (r²SCAN) (1 atoms): 32 s on 16 vCPUs (AMD EPYC).", "a leg of a r²SCAN trajectory in VASP, 10 runs (191 atoms): 1,497 to 20,384 s each on 32 vCPUs (AMD EPYC, Intel Xeon).", "single points in VASP (r²SCAN, r²SCAN+rVV10, PBEsol, RPBE), 2 runs (190 to 191 atoms): 626 to 1,447 s each on 32 vCPUs (AMD EPYC, Intel Xeon).", "single points of a free atom or molecule in VASP, in several spin states (r²SCAN, r²SCAN+rVV10, PBEsol, RPBE) (1 atoms): 54 s on 16 vCPUs (AMD EPYC).", "r²SCAN single point in VASP, with Bader's charges by critic2 (190 atoms): 680 s on 32 vCPUs (AMD EPYC)."]}